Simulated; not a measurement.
{"material": "amorphous As₃₉Ge₁₇Te₃₉.₂Se₄.₈", "family": "chalcogenide glasses", "design": {"Ge": 17, "As": 39, "Sb": 0, "Si": 0, "Ga": 0, "chalcogens": {"Te": 89, "Se": 11}}, "nominal_atomic_percent": {"As": 39, "Ge": 17, "Te": 39.16, "Se": 4.84}, "method": "One small cell of this glass, which a learned potential quenched from the melt. r²SCAN-D3 in the DFT code relaxed the atoms without spin, in a cell whose volume the potential had set, and HSE06 was run on the result. A gap lies between a cell's highest filled and lowest empty levels at Γ. The gap without tail states leaves about four orbitals per hundred atoms out of each band. The formation energy is from the elements' crystals, with no correction. The quench is many orders of magnitude faster than any real melt's, and the glass has no hydrogen or pores, so a deposited film may be denser or lighter. This composition may crystallise or unmix when it is really melted. In tests r²SCAN-D3 lowered the potential's resting cells by 20 to 75 meV/atom, so the potential's structures are approximate.", "check_against_measurements": "None of these values has been checked against measurements.", "atoms_in_the_cell": {"As": 32, "Ge": 14, "Se": 4, "Te": 32}, "shows_crystalline_order": false, "formation_energy_ev_per_atom": 0.097, "r2scan_gap_ev": 0.463, "r2scan_gap_without_tail_states_ev": 0.877, "hse06_gap_ev": 0.707, "hse06_gap_without_tail_states_ev": 1.186, "relaxation": {"converged": true, "steps": 13, "energy_change_ev": -1.795, "largest_force_left_ev_per_angstrom": 0.063}, "structure_from_the_learned_potential": {"cubic_cell_side_angstrom": 13.718, "positions_angstrom": {"As": [[12.708, 11.036, 6.926], [1.399, 2.293, 12.019], [7.524, 2.24, 11.799], [13.508, 8.685, 6.337], [12.626, 10.349, 3.132], [6.549, 4.472, 11.215], [8.365, 5.823, 4.84], [3.977, 11.554, 0.341], [5.081, 2.963, 5.004], [10.703, 6.361, 13.036], [0.383, 1.56, 9.865], [4.257, 5.151, 4.134], [11.403, 11.525, 1.274], [6.542, 9.646, 9.733], [5.412, 1.516, 12.889], [4.38, 3.659, 12.088], [2.339, 2.961, 7.095], [6.894, 5.554, 13.437], [0.313, 3.598, 8.467], [4.718, 4.776, 0.589], [1.483, 11.472, 0.142], [7.816, 8.895, 11.753], [3.907, 11.612, 2.831], [12.333, 13.193, 12.137], [11.746, 1.356, 10.623], [7.213, 9.605, 3.403], [10.598, 3.819, 6.414], [10.973, 8.791, 12.459], [4.349, 1.507, 3.111], [10.84, 13.574, 8.846], [4.817, 9.294, 3.073], [9.88, 9.581, 0.911]], "Ge": [[4.543, 6.231, 6.341], [5.908, 7.737, 12.806], [11.283, 0.475, 4.306], [8.604, 10.689, 8.914], [10.509, 10.16, 6.309], [12.215, 2.549, 3.051], [13.464, 1.16, 13.486], [4.502, 9.109, 0.623], [3.352, 8.418, 6.443], [5.664, 2.626, 1.36], [7.385, 3.556, 4.296], [6.857, 9.517, 5.876], [12.888, 12.238, 4.763], [9.045, 1.538, 8.395]], "Se": [[9.546, 12.234, 10.431], [7.905, 2.93, 2.059], [10.752, 9.159, 4.164], [4.75, 10.357, 6.605]], "Te": [[11.281, 4.916, 3.745], [7.83, 10.805, 13.548], [5.975, 13.155, 3.333], [1.084, 13.667, 1.634], [11.456, 2.56, 0.559], [13.52, 8.712, 13.4], [0.981, 12.291, 11.357], [8.398, 11.778, 6.499], [6.774, 1.109, 9.545], [3.1, 9.7, 11.02], [2.413, 7.624, 0.847], [7.043, 6.973, 6.97], [7.549, 7.077, 2.711], [9.683, 3.973, 8.998], [12.274, 9.373, 9.882], [9.679, 12.953, 2.578], [3.358, 0.975, 8.554], [12.199, 5.298, 11.096], [3.882, 4.673, 8.328], [5.103, 11.643, 10.561], [4.309, 7.17, 10.817], [1.661, 8.954, 4.501], [1.752, 12.545, 7.75], [1.136, 2.857, 3.019], [0.88, 4.848, 12.343], [12.331, 6.676, 1.37], [8.897, 1.753, 5.679], [1.608, 13.188, 5.058], [10.117, 8.431, 8.404], [1.631, 5.177, 4.507], [1.516, 8.358, 8.301], [12.606, 2.162, 6.739]]}}, "structure_relaxed_by_dft": {"cubic_cell_side_angstrom": 13.718, "positions_angstrom": {"As": [[12.709, 11.413, 6.777], [1.374, 2.435, 11.922], [7.558, 2.143, 12.089], [13.454, 8.994, 6.392], [12.66, 10.147, 3.03], [6.731, 4.426, 11.503], [8.858, 5.699, 4.843], [4.314, 11.576, 0.424], [5.06, 3.182, 5.031], [10.668, 6.126, 13.339], [0.402, 1.57, 9.756], [4.166, 5.332, 4.059], [11.523, 11.25, 1.101], [6.528, 9.446, 9.793], [5.358, 1.406, 13.01], [4.4, 3.564, 12.068], [2.135, 3.081, 6.934], [6.685, 5.546, 0.027], [0.09, 3.558, 8.313], [4.439, 4.687, 0.642], [1.845, 11.467, 0.032], [7.692, 8.635, 11.819], [4.044, 11.57, 2.923], [12.589, 13.059, 12.0], [11.803, 1.248, 10.647], [7.402, 9.443, 3.433], [10.485, 3.611, 6.436], [10.828, 8.404, 12.349], [4.354, 1.588, 3.289], [10.622, 13.651, 8.866], [4.947, 9.232, 3.125], [9.951, 9.362, 0.793]], "Ge": [[4.41, 6.37, 6.318], [5.732, 7.64, 12.886], [11.251, 0.382, 4.076], [8.602, 10.631, 9.189], [10.675, 10.218, 6.317], [12.275, 2.523, 2.945], [13.518, 1.147, 13.388], [4.439, 9.107, 0.721], [3.21, 8.55, 6.432], [5.565, 2.631, 1.426], [7.46, 3.612, 4.367], [6.797, 9.293, 5.837], [12.889, 12.231, 4.474], [8.774, 1.663, 8.517]], "Se": [[9.386, 12.378, 10.567], [7.874, 2.915, 2.129], [10.793, 9.068, 4.211], [4.789, 10.363, 6.509]], "Te": [[11.438, 4.959, 3.719], [7.901, 10.671, 13.425], [5.999, 13.246, 3.57], [1.308, 13.673, 1.499], [11.47, 2.5, 0.455], [13.411, 8.638, 12.93], [1.478, 12.599, 11.319], [8.278, 11.445, 6.658], [6.547, 1.267, 9.81], [2.992, 9.615, 11.252], [2.262, 7.906, 1.271], [6.968, 6.859, 6.983], [7.615, 6.882, 2.853], [9.389, 4.155, 8.83], [12.628, 10.302, 9.962], [9.766, 12.76, 2.387], [3.394, 1.105, 8.269], [11.972, 5.172, 11.18], [3.621, 4.775, 8.263], [5.08, 11.467, 10.593], [4.105, 7.092, 10.94], [1.568, 8.871, 4.417], [2.029, 12.474, 7.618], [1.168, 3.068, 2.622], [0.806, 4.984, 12.067], [12.578, 6.773, 1.262], [8.708, 1.591, 5.749], [1.553, 13.221, 4.925], [10.649, 8.839, 8.743], [1.492, 5.251, 4.35], [1.457, 8.829, 8.362], [12.485, 1.916, 6.727]]}}, "run_times": ["a learned potential's quench at 0.5 K/ps in LAMMPS, 4 melts to a run, 4 runs (399 to 401 atoms): 7,154 to 7,305 s each on 4 vCPUs (AMD EPYC).", "a learned potential's quench of 6 small cells in LAMMPS (82 atoms): 255 s on 4 vCPUs (AMD EPYC).", "r²SCAN-D3 relaxation, 6 runs (82 atoms): 124 to 353 s each on 16 vCPUs (AMD EPYC, Intel Xeon).", "r²SCAN-D3 single point, 6 runs (82 atoms): 15 to 26 s each on 16 vCPUs (AMD EPYC, Intel Xeon).", "HSE06 single point, 6 runs (82 atoms): 31 to 50 s each on 16 vCPUs (AMD EPYC, Intel Xeon)."]}